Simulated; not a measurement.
{"formula": "Fr2PdC2", "space_group": "P-3m1", "property": "orbital make-up of the electronic states", "method": {"name": "r²SCAN, with Löwdin's projections of the states", "program": "our DFT code", "known_error": "In our tests on 61 crystals, our DFT code and VASP agreed within 0.05 eV on a centre and 1 point on a share nine times in ten, but another choice of orbitals often changes a share by 10 to 60% of itself, and typically moves a centre by 0.1 eV, or by 0.3 for an early metal's d and 0.7 for a metal's p."}, "notes": ["Our DFT code projects the states on free atoms' orbitals, made orthogonal by Löwdin's method, and our own script averages over energy, so counts and shares are approximate.", "A shell's centre is the mean energy of the middle 80% of its filled states, over all its element's atoms, and its marks are the means around their 10% and 90% points. Its count includes its share of the bonds, so a formally empty shell has one too.", "Energies are from the valence-band top, and states are counted down to −12 eV, or −17 for C 2p. A shell may have gaps between its marks, so its centre is a mean and needn't be a level. Weight in a distant band can pull a mark far out, and the centre too.", "The shares of the highest filled and the lowest empty state are means over any states that are degenerate with them. Those within 0.3 eV can differ, since a flatter band nearby can outweigh that state.", "The values leave out spin–orbit coupling.", "The remaining notes are on the crystal's structure and ground state.", "Nearly all the compounds of Fr from which the hull is built are copies of like elements' compounds, so a missing competing phase is likelier than usual.", "In an intermetallic compound, boride, carbide or silicide of a transition metal, the gap in r²SCAN can be too wide as well as too narrow."], "caution": "Some of these results are doubtful; see the notes after them.", "values": {"filled_shells": {"Pd 4d": {"electrons_per_atom": 9.3, "centre_eV": -1.52, "lower_mark_eV": -4.0, "upper_mark_eV": -0.5}, "C 2p": {"electrons_per_atom": 3.3, "centre_eV": -3.13, "lower_mark_eV": -8.9, "upper_mark_eV": -0.6}}, "shares_within_0.3_eV_of_the_valence_band_top_percent": {"Pd 4d": 58, "C 2p": 39, "the rest": 3}, "shares_within_0.3_eV_of_the_conduction_band_bottom_percent": {"C 2p": 31, "Pd 4d": 1, "the rest": 68}, "shares_of_the_highest_filled_state_percent": {"Pd 4d": 59, "C 2p": 38, "the rest": 3}, "shares_of_the_lowest_empty_state_percent": {"C 2p": 38, "the rest": 62}}, "structure": {"cell": {"a": 5.806, "c": 5.283}, "sites": [["Fr", "2d", "1/3", "2/3", 0.2685], ["Pd", "1a", 0, 0, 0], ["C", "2c", 0, 0, 0.3805]], "relaxed_in": "r²SCAN", "starting_structure": "a guess, made by putting other elements into another crystal's structure, with its cell estimated from like compounds, by learned potentials and a fit to DFT's volumes"}, "ground_state": {"method": "r²SCAN", "program": "our DFT code", "energy_above_hull_meV_per_atom": 45, "magnetic_order": "none"}, "notes_on_the_results": {"notes": ["The rest of the states lies in shells that aren't named, such as most elements' outer s, or in no orbital, as between the atoms. At the conduction-band bottom it is so large that the named shells are a poor description. Most metals' empty p shells aren't projected on, so their neighbours' counts and shares take in part of that weight."]}, "run_times": {"this_property": ["Our DFT code, r²SCAN single point with density of states (5 atoms, 5×5×5 k-mesh, 11×11×11 k-mesh for the density of states): 40 s on 4 vCPUs (Intel Xeon)."]}}